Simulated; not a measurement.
{"material": "amorphous Al₆₉Sr₂₅Si₆ oxide", "family": "silicate, aluminate and oxynitride glasses", "design": {"Al": 69, "Mg": 0, "Sr": 25, "La": 0, "Y": 0, "Sc": 0, "Ta": 0, "Ti": 0, "nitrogen": 0}, "nominal_atomic_percent": {"Al": 28.69, "Sr": 10.39, "Si": 2.5, "O": 58.42}, "method": "One small cell of this glass, which a learned potential quenched from the melt. r²SCAN in the DFT code relaxed the atoms without spin, in a cell whose volume the potential had set, and HSE06 was run on the result. A gap lies between a cell's highest filled and lowest empty levels at Γ, so tail and defect states count. The formation energy is from the elements' crystals and O₂ and N₂ molecules, with no correction. The quench is many orders of magnitude faster than any real melt's, and the glass has no hydrogen or pores, so a deposited film may be denser or lighter. This composition may crystallise or unmix when it is really melted.", "check_against_measurements": "None of these values has been checked against measurements.", "atoms_in_the_cell": {"Al": 22, "O": 45, "Si": 2, "Sr": 8}, "shows_crystalline_order": false, "formation_energy_ev_per_atom": -3.166, "r2scan_gap_ev": 4.131, "hse06_gap_ev": 5.149, "relaxation": {"converged": true, "steps": 6, "energy_change_ev": -0.043, "largest_force_left_ev_per_angstrom": 0.038}, "structure_from_the_learned_potential": {"cubic_cell_side_angstrom": 10.182, "positions_angstrom": {"Al": [[10.042, 2.153, 5.781], [8.694, 9.85, 5.577], [4.173, 1.016, 1.43], [0.143, 4.768, 8.028], [5.762, 6.034, 9.365], [0.241, 5.097, 0.601], [6.371, 8.913, 7.94], [9.557, 2.828, 2.849], [7.361, 1.738, 4.468], [4.95, 9.959, 4.228], [4.053, 0.67, 8.478], [5.051, 3.625, 8.211], [7.324, 5.901, 7.091], [1.167, 10.153, 7.564], [2.262, 6.32, 9.415], [3.587, 4.162, 1.021], [3.473, 8.362, 6.724], [3.801, 8.386, 0.212], [0.973, 7.862, 1.749], [7.992, 7.132, 1.562], [8.996, 0.005, 2.24], [6.372, 9.615, 0.914]], "O": [[5.69, 1.32, 4.668], [4.785, 4.402, 9.859], [6.435, 4.723, 8.067], [2.07, 5.341, 7.811], [6.763, 6.379, 5.529], [0.51, 2.338, 4.142], [4.1, 6.916, 9.363], [9.74, 6.83, 1.339], [6.098, 8.57, 4.159], [0.231, 0.307, 6.021], [7.945, 3.109, 3.578], [4.089, 3.985, 6.779], [4.658, 9.316, 7.709], [3.691, 0.017, 10.143], [1.681, 7.411, 3.273], [6.989, 6.182, 0.478], [8.305, 1.713, 5.972], [10.085, 0.141, 8.758], [7.584, 6.557, 3.146], [8.36, 0.32, 3.888], [5.106, 8.457, 1.344], [3.851, 6.681, 6.403], [4.407, 4.56, 2.527], [2.468, 1.086, 7.903], [6.67, 7.197, 8.188], [2.395, 5.007, 5.062], [0.396, 9.493, 2.029], [6.818, 9.694, 9.417], [2.142, 5.053, 0.555], [9.924, 3.828, 9.568], [9.059, 5.785, 7.188], [7.658, 9.494, 6.939], [7.908, 8.939, 1.543], [2.133, 7.832, 0.404], [3.699, 9.143, 5.178], [0.249, 3.386, 6.888], [3.202, 2.455, 1.175], [3.741, 0.435, 3.036], [8.742, 8.133, 4.923], [0.45, 6.19, 9.286], [1.857, 8.554, 7.362], [5.931, 1.067, 1.412], [9.252, 1.615, 1.588], [10.043, 4.345, 2.17], [5.273, 1.92, 8.39]], "Si": [[7.291, 7.484, 4.468], [3.071, 5.245, 6.512]], "Sr": [[3.55, 2.955, 4.253], [1.651, 9.791, 4.076], [6.691, 4.075, 1.781], [4.028, 6.765, 3.764], [7.957, 1.528, 8.47], [9.254, 8.014, 8.681], [0.129, 5.809, 4.354], [1.041, 1.776, 10.179]]}}, "structure_relaxed_by_dft": {"cubic_cell_side_angstrom": 10.182, "positions_angstrom": {"Al": [[10.031, 2.159, 5.78], [8.69, 9.864, 5.568], [4.172, 1.011, 1.423], [0.13, 4.752, 8.034], [5.768, 6.037, 9.372], [0.241, 5.089, 0.604], [6.382, 8.908, 7.936], [9.547, 2.818, 2.848], [7.354, 1.742, 4.466], [4.943, 9.966, 4.212], [4.068, 0.669, 8.461], [5.055, 3.631, 8.226], [7.335, 5.912, 7.096], [1.174, 10.171, 7.556], [2.265, 6.311, 9.419], [3.588, 4.151, 1.035], [3.476, 8.368, 6.709], [3.798, 8.385, 0.201], [0.958, 7.856, 1.748], [7.987, 7.138, 1.574], [8.993, 0.005, 2.229], [6.351, 9.601, 0.912]], "O": [[5.678, 1.332, 4.65], [4.792, 4.404, 9.877], [6.437, 4.732, 8.075], [2.08, 5.332, 7.815], [6.767, 6.414, 5.543], [0.498, 2.348, 4.147], [4.094, 6.908, 9.364], [9.731, 6.819, 1.34], [6.116, 8.598, 4.156], [0.229, 0.32, 6.02], [7.937, 3.112, 3.573], [4.099, 4.005, 6.792], [4.669, 9.31, 7.69], [3.72, 0.008, 10.125], [1.677, 7.393, 3.264], [6.989, 6.176, 0.494], [8.295, 1.709, 5.968], [10.103, 0.152, 8.756], [7.583, 6.567, 3.158], [8.37, 0.342, 3.877], [5.096, 8.428, 1.344], [3.852, 6.689, 6.389], [4.398, 4.542, 2.55], [2.49, 1.092, 7.872], [6.683, 7.198, 8.208], [2.405, 5.004, 5.075], [0.387, 9.482, 2.032], [6.803, 9.693, 9.418], [2.15, 5.057, 0.573], [9.92, 3.829, 9.574], [9.065, 5.78, 7.189], [7.673, 9.496, 6.945], [7.895, 8.941, 1.542], [2.131, 7.829, 0.409], [3.689, 9.148, 5.16], [0.229, 3.366, 6.908], [3.205, 2.445, 1.145], [3.72, 0.432, 3.024], [8.755, 8.153, 4.907], [0.459, 6.181, 9.289], [1.857, 8.568, 7.346], [5.926, 1.043, 1.44], [9.258, 1.614, 1.58], [10.056, 4.335, 2.177], [5.282, 1.928, 8.4]], "Si": [[7.297, 7.506, 4.472], [3.079, 5.256, 6.523]], "Sr": [[3.533, 2.945, 4.293], [1.629, 9.774, 4.079], [6.68, 4.073, 1.799], [4.0, 6.748, 3.739], [7.962, 1.506, 8.455], [9.292, 8.018, 8.694], [0.122, 5.797, 4.343], [1.04, 1.797, 10.155]]}}, "run_times": ["a learned potential's quench at 7 K/ps in LAMMPS, 4 melts to a run, 4 runs (397 to 399 atoms): 2,325 to 3,598 s each on 4 vCPUs (AMD EPYC, Intel Xeon).", "a learned potential's quench of 6 small cells in LAMMPS (77 atoms): 228 s on 4 vCPUs (AMD EPYC).", "r²SCAN relaxation, 6 runs (77 to 82 atoms): 25 to 103 s each on 16 vCPUs (AMD EPYC, Intel Xeon).", "r²SCAN single point, 6 runs (77 to 82 atoms): 7 to 16 s each on 16 vCPUs (AMD EPYC, Intel Xeon).", "HSE06 single point, 6 runs (77 to 82 atoms): 13 to 70 s each on 16 vCPUs (AMD EPYC, Intel Xeon)."]}